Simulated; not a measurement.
{"formula": "Sr4RhTi3O12", "space_group": "C2/m", "property": "Bader charges", "method": {"name": "r²SCAN, with Bader's analysis of the density", "program": "our DFT code", "known_error": "In our tests on over 100 crystals, our DFT code's and VASP's mean charges of an element differed by 0.01 e in the median, and by about 0.3 e at most, in perchlorates, where our DFT code's match a calculation with all the electrons."}, "notes": ["Sites are numbered by element in the order of the structure's list, and are given only where an element's atoms differ by 0.05 e or more.", "A Bader charge is not an oxidation state: in a salt it's usually smaller, and in an alloy it also counts how the atoms share the space.", "Our own script averages the atoms' charges, and gives any maximum of the density on a bond between two like atoms of a non-metal or metalloid to those atoms.", "Electrons between the atoms, as in an electride, count as an atom's unless the density has a maximum there.", "The remaining notes are on the crystal's structure and ground state.", "Without a U, r²SCAN can turn an insulating oxide or halide with moments into a metal.", "r²SCAN can give a metal moments that are too large, or that the real one lacks, and can choose the wrong order."], "caution": "The crystal's structure or ground state is in some doubt; see the notes after the results.", "structure": {"cell": {"a": 7.782, "b": 7.837, "c": 7.823, "beta": 90.02}, "sites": [["Sr", "8j", 0.2497, 0.2501, 0.2517], ["Rh", "2a", 0, 0, 0], ["Ti", "2b", 0, 0.5, 0], ["Ti", "2c", 0, 0, 0.5], ["Ti", "2d", 0, 0.5, 0.5], ["O", "4g", 0, 0.2528, 0], ["O", "4h", 0, 0.2508, 0.5], ["O", "4i", 0.0211, 0, 0.7463], ["O", "4i", 0.2502, 0, 0.4803], ["O", "4i", 0.2507, 0, 0.0209], ["O", "4i", 0.4804, 0, 0.7498]], "relaxed_in": "r²SCAN", "starting_structure": "a guess, made by putting other elements into another crystal's structure, and relaxing or resizing it with learned potentials"}, "values": {"mean_charges_e": {"Sr": 1.63, "Rh": 1.67, "Ti": 2.32, "O": -1.26}, "charges_of_unlike_sites_e": {"O1": -1.2, "O2": -1.33, "O3": -1.21, "O4": -1.32, "O5": -1.19, "O6": -1.32}, "mean_basin_volumes_Å3": {"Sr": 15.4, "Rh": 10.3, "Ti": 6.7, "O": 12.2}}, "ground_state": {"method": "r²SCAN", "program": "our DFT code", "energy_above_hull_meV_per_atom": 3, "magnetic_order": "ferromagnetic"}, "notes_on_the_results": {"notes": ["The remaining notes are on the crystal's structure and ground state.", "The crystal's relaxation began in space group P-1 with 20 atoms in the primitive cell, and ended within 0.03 Å of the higher symmetry of space group C2/m.", "The ground state's Fermi level lies about 0.6 eV below a gap of about 1.0 eV, with 1 hole between them for every 20 atoms.", "The ground state leaves out spin–orbit coupling, which is strong on Rh, and can change or remove the moments, and with them the order and any gap."]}, "run_times": {"this_property": ["Our DFT code, r²SCAN single point with Bader charges (20 atoms, 432 k-points, spin-polarised): 2.7 min on 16 vCPUs (AMD EPYC)."]}}